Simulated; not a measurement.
{"material": "I4₁/amd HfSiO₄(100) on Fdd2 Au₂O₃(100)", "family": "junctions of semiconductors and insulators", "design": {"substrate": "Au2O3", "film": "HfSiO4", "fit": 1}, "method": "One abrupt interface between two stoichiometric slabs in vacuum, at 0 K, with the film strained to the substrate. Indices are on the axes of each space group's standard setting. Each crystal was relaxed beforehand in r²SCAN+rVV10 in VASP. The learned potential PET-MAD ranked its faces and endings, and with D3 chose the arrangement, and but for magnetic metals and some other magnets set the film's thinning and inner displacements and each slab's far face, which DFT holds as they are. r²SCAN+rVV10 in our DFT code (PAW, 480 eV, dipole correction) relaxed up to 6 Å on each side of the interface, and the same atoms of each slab alone, for up to three pairs of endings. The values are those of the pair with the highest work of separation less the cost of its two cuts, which is the potential's less what the bare slabs gain in DFT. Band edges are those of the unstrained bulk crystals in HSE06, plus any spin–orbit shift from r²SCAN in VASP, lined up by the atoms' potentials in each slab's middle, and followed to the interface along any field there.", "check_against_measurements": {"summary": "The valence offsets were compared with published measurements on 103 pairs, whatever face was measured, and the conduction offsets on 40, many of them derived from measured gaps. They were 0.91 and 0.93 eV off (root mean square). Half of the valence offsets were within 0.38 eV, but 19 missed by over 1 eV, and the worst by 3.9 eV. Sorted afterwards, those with a face that is said to be made neutral by a partly filled plane, or with a warning of a field, did no better than predicting no change, and those with a gap of over 6 eV were about 1.2 eV off. The work and the dipole are unchecked. About a fifth of the library was added after this comparison: most of its magnets, ordered alloys and semimetals, every crystal of over 24 atoms, and those with Pr, Nd or a noble gas.", "properties": {"valence offset": {"bar": "missed, with a mean error in a change of 0.92 eV, against a bar of 0.35 and 1.76 for predicting no change", "least_change_taken_as_resolved": "0.95 eV"}, "conduction offset": {"bar": "missed, with a mean error in a change of 0.70 eV, against a bar of 0.35 and 1.42 for predicting no change", "least_change_taken_as_resolved": "0.95 eV"}}}, "known_limit": "Our DFT code often warns that a k-mesh, which is shifted off Γ, lacks the crystal's symmetry. For 107 bulk crystals with that warning, the HSE06 gaps were within 0.1 eV of VASP's. Its effect on the slabs is untested.", "warnings": ["Nothing tests how far the two crystals would react in time, or whether this interface could be grown. Other faces, endings or oxygen contents can give very different values."], "caution": "Some of these results are doubtful; see the notes after them.", "substrate": {"formula": "Au2O3", "space_group": "Fdd2", "lattice_lengths_A": [10.542, 12.862, 3.847], "face": "(100)", "cells_in_the_ending": 1, "outer_planes_before_relaxing": "Au, O₂ at 1.1 Å, O at 1.4 Å, Au₂ at 2.6 Å (the cut goes through a plane of Au₂, and leaves it partly filled, with Au)", "on_the_relaxed_bare_face": "each element's outermost atom lies at a depth of 0.0 Å for Au and 0.1 Å for O", "hse06_gap_eV": 2.5, "r2scan_rvv10_gap_without_spin_orbit_coupling_eV": 1.28, "spin_orbit_coupling_included": true, "bare_ionisation_energy_eV": 7.68, "bare_electron_affinity_eV": 5.18}, "film": {"formula": "HfSiO4", "space_group": "I4_1/amd", "lattice_lengths_A": [6.557, 6.557, 5.963], "face": "(100)", "cells_in_the_ending": 1, "outer_planes_before_relaxing": "O₂, Hf₂Si₂O₄ at 1.2 Å, O₂ at 2.4 Å", "on_the_relaxed_bare_face": "each element's outermost atom lies at a depth of 0.0 Å for O, 1.1 Å for Si and 1.3 Å for Hf", "note": "The lattice lengths are the unstrained crystal's, and the bare levels the strained film's.", "hse06_gap_eV": 7.29, "r2scan_rvv10_gap_without_spin_orbit_coupling_eV": 6.06, "spin_orbit_coupling_included": true, "bare_ionisation_energy_eV": 9.31, "bare_electron_affinity_eV": 2.02}, "fit": "2 cells of HfSiO₄(100) on 3 of Au₂O₃(100), with [011] along [01-3], in 74.2 Å² and 279 atoms; the film is strained by −1.9% and −3.2% in the plane and +1.6% along its normal", "values": {"valence_offset_eV": -1.98, "conduction_offset_eV": 2.81, "work_of_separation_J_per_m2": 0.63, "shortest_distance_across_A": 1.94, "interface_dipole_eV": -0.35, "alignment": "straddling (type I), with the lower conduction edge in Au₂O₃ and the higher valence edge in Au₂O₃"}, "standard_errors": {}, "definitions": {"valence_offset_eV": "The film's valence edge less the substrate's.", "conduction_offset_eV": "The film's conduction edge less the substrate's.", "work_of_separation_J_per_m2": "The energy to part the interface into two relaxed slabs, with the film still strained.", "shortest_distance_across_A": "The shortest distance between an atom of the substrate and one of the film.", "interface_dipole_eV": "How far joining raises the film's levels against the substrate's, from where a common vacuum level puts them."}, "search": ["the learned potential PET-MAD, with D3's dispersion, relaxed 32 placings, and has a work of separation of 0.74 J/m² for this one", "Au₂O₃ ends, before relaxing and in one cell of its face, in Au, O₂ at 1.1 Å, O at 1.4 Å, Au₂ at 2.6 Å (the cut goes through a plane of Au₂, and leaves it partly filled, with Au)", "HfSiO₄ ends, before relaxing and in one cell of its face, in O₂, Hf₂Si₂O₄ at 1.2 Å, O₂ at 2.4 Å"], "other_endings": [], "bonding": "shortest distance across 1.94 Å (Hf–O, the film's atom first); contacts within 1.17 times their covalent radii and 0.7 Å of both atoms' shortest: Hf–O 1.3 per nm² at 1.94 Å, O–Au 4.0 per nm² at 2.07–2.13 Å", "structure": {"cell_A": [[5.77, 6.431, 0.0], [-5.77, 6.431, 0.0], [0.0, 0.0, 57.6]], "symbols": "Au O O O Au Au O O O Au Au O O O Au Au O O O Au Au O O O Au Au O O O Au Au O O O Au Au O O O Au Au O O O Au Au O O O Au Au O O O Au Au O O O Au Au O O O Au Au O O O Au Au O O O Au Au O O O Au Au O O O Au Au O O O Au Au O O O Au Au O O O Au Au O O O Au Au O O O Au Au O O O Au Au O O O Au Au O O O Au Au O O O Au Au O O O Au O O Hf Hf Si Si O O O O O O O O Hf Hf Si Si O O O O O O O O Hf Hf Si Si O O O O O O O O Hf Hf Si Si O O O O O O O O Hf Hf Si Si O O O O O O O O Hf Hf Si Si O O O O O O O O Hf Hf Si Si O O O O O O O O Hf Hf Si Si O O O O O O O O Hf Hf Si Si O O O O O O O O Hf Hf Si Si O O O O O O O O Hf Hf Si Si O O O O O O O O Hf Hf Si Si O O O O O O", "substrate_atoms": 135, "positions_from_the_learned_potential_A": [[2.32, 8.64, 7.13], [-3.22, 4.19, 7.34], [-1.73, 6.67, 7.48], [0.4, 8.63, 7.68], [0.04, 10.35, 8.8], [0.84, 6.99, 8.94], [-2.4, 5.42, 10.0], [1.26, 9.68, 10.23], [-0.53, 7.49, 10.41], [-4.85, 5.86, 11.46], [-0.01, 9.07, 11.59], [0.48, 10.7, 12.65], [0.26, 6.43, 12.84], [2.41, 8.59, 13.03], [1.9, 10.23, 14.07], [-0.98, 7.02, 14.24], [-4.33, 5.37, 15.28], [-0.7, 9.65, 15.47], [1.44, 7.49, 15.67], [-2.91, 5.84, 16.71], [1.9, 9.06, 16.88], [-3.36, 4.27, 17.92], [-1.66, 6.43, 18.11], [0.48, 8.59, 18.3], [-0.02, 10.23, 19.34], [0.94, 7.02, 19.51], [-2.4, 5.37, 20.55], [1.22, 9.65, 20.75], [-0.48, 7.49, 20.94], [-4.83, 5.84, 21.98], [-0.02, 9.06, 22.15], [0.48, 10.7, 23.19], [0.26, 6.43, 23.38], [2.41, 8.59, 23.57], [1.91, 10.24, 24.64], [-0.96, 6.98, 24.79], [-4.31, 5.4, 25.87], [-0.71, 9.64, 25.99], [1.48, 7.37, 26.28], [-2.82, 5.66, 27.33], [1.96, 8.93, 27.41], [-3.52, 4.17, 28.5], [-1.29, 5.58, 28.6], [0.57, 8.68, 28.84], [0.29, 10.68, 28.85], [-1.52, 8.64, 7.13], [-1.3, 10.62, 7.34], [0.2, 0.24, 7.48], [-3.45, 8.63, 7.68], [1.96, 3.92, 8.8], [-3.01, 6.99, 8.94], [-0.48, 11.85, 10.0], [-2.58, 9.68, 10.23], [-4.37, 7.49, 10.41], [2.84, 5.86, 11.46], [1.91, 2.64, 11.59], [2.41, 4.27, 12.65], [-3.59, 6.43, 12.84], [-1.44, 8.59, 13.03], [-1.94, 10.23, 14.07], [-4.83, 7.02, 14.24], [3.37, 5.37, 15.28], [1.22, 3.22, 15.47], [-2.4, 7.49, 15.67], [4.79, 5.84, 16.71], [-1.94, 9.06, 16.88], [-1.44, 10.7, 17.92], [-5.51, 6.43, 18.11], [-3.36, 8.59, 18.3], [1.9, 3.8, 19.34], [-2.91, 7.02, 19.51], [-0.48, 11.8, 20.55], [-2.62, 9.65, 20.75], [-4.33, 7.49, 20.94], [2.86, 5.84, 21.98], [1.9, 2.63, 22.15], [2.41, 4.27, 23.19], [-3.59, 6.43, 23.38], [-1.44, 8.59, 23.57], [-1.95, 10.23, 24.61], [-4.82, 7.03, 24.8], [3.26, 5.37, 25.77], [1.3, 3.16, 25.94], [-2.27, 7.32, 26.33], [4.59, 5.93, 27.22], [-1.95, 8.99, 27.4], [-1.69, 10.74, 28.41], [0.12, 12.66, 28.65], [-3.18, 8.38, 28.82], [2.13, 3.53, 29.89], [0.4, 2.21, 7.13], [0.62, 4.19, 7.34], [2.12, 6.67, 7.48], [-1.53, 2.2, 7.68], [-1.89, 3.92, 8.8], [4.68, 6.99, 8.94], [1.44, 5.42, 10.0], [-0.66, 3.25, 10.23], [3.32, 7.49, 10.41], [-1.0, 5.86, 11.46], [-1.94, 2.64, 11.59], [-1.44, 4.27, 12.65], [4.11, 6.43, 12.84], [0.48, 2.16, 13.03], [-0.02, 3.8, 14.07], [2.86, 7.02, 14.24], [-0.48, 5.37, 15.28], [-2.62, 3.22, 15.47], [-0.48, 1.06, 15.67], [0.94, 5.84, 16.71], [-0.02, 2.63, 16.88], [0.48, 4.27, 17.92], [2.18, 6.43, 18.11], [-1.44, 2.16, 18.3], [-1.94, 3.8, 19.34], [4.79, 7.02, 19.51], [1.44, 5.37, 20.55], [-0.7, 3.22, 20.75], [3.37, 7.49, 20.94], [-0.98, 5.84, 21.98], [-1.94, 2.63, 22.15], [-1.44, 4.27, 23.19], [4.11, 6.43, 23.38], [0.48, 2.16, 23.57], [-0.01, 3.8, 24.61], [2.82, 7.01, 24.75], [-0.51, 5.33, 25.76], [-2.59, 3.15, 25.98], [-0.51, 1.1, 26.21], [1.15, 5.76, 27.47], [0.07, 2.64, 27.41], [0.81, 4.09, 28.54], [1.4, 5.24, 30.73], [-1.36, 2.49, 28.78], [-1.5, 4.1, 29.92], [1.7, 8.97, 50.47], [0.68, 5.75, 50.47], [4.83, 5.75, 49.19], [3.32, 8.97, 49.19], [0.54, 2.54, 49.39], [1.84, 5.75, 49.39], [-0.6, 1.37, 49.39], [2.98, 6.92, 49.39], [-0.59, 3.71, 49.39], [-2.8, 4.58, 49.39], [0.93, 5.76, 48.02], [1.45, 8.97, 48.02], [-1.36, 5.76, 47.15], [-2.04, 2.54, 47.15], [1.88, 8.97, 45.94], [0.5, 5.76, 45.94], [-2.39, 5.75, 45.92], [-1.0, 2.54, 45.92], [-3.44, 4.55, 45.93], [0.05, 3.74, 45.93], [2.33, 6.96, 45.92], [0.05, 1.34, 45.92], [-2.01, 2.54, 44.68], [-1.38, 5.75, 44.68], [1.5, 8.97, 43.84], [-4.89, 5.75, 43.84], [-0.99, 5.76, 42.59], [3.37, 8.97, 42.59], [0.5, 2.54, 42.59], [-3.88, 5.76, 42.59], [-0.55, 1.33, 42.6], [2.93, 6.96, 42.6], [-0.56, 3.74, 42.59], [-2.83, 4.55, 42.59], [0.88, 5.76, 41.35], [1.5, 8.97, 41.35], [-1.38, 5.76, 40.51], [-2.0, 2.54, 40.51], [1.9, 8.97, 39.26], [0.48, 5.76, 39.26], [-2.39, 5.76, 39.26], [-1.0, 2.54, 39.27], [-3.44, 4.55, 39.27], [0.05, 3.75, 39.27], [2.33, 6.96, 39.26], [0.05, 1.33, 39.26], [-2.01, 2.54, 38.02], [-1.38, 5.75, 38.02], [1.5, 8.97, 37.18], [-4.89, 5.75, 37.18], [-0.99, 5.76, 35.88], [3.37, 8.96, 35.95], [0.48, 2.53, 35.97], [-3.88, 5.75, 35.94], [-0.58, 1.34, 35.97], [2.93, 6.95, 35.95], [-0.56, 3.74, 35.9], [-2.84, 4.54, 35.9], [0.82, 5.82, 34.68], [1.48, 8.94, 34.69], [-1.47, 5.81, 33.81], [-2.03, 2.52, 33.85], [1.86, 8.97, 32.69], [0.4, 12.2, 32.68], [3.41, 5.75, 32.59], [-1.03, 2.56, 32.58], [-3.55, 4.57, 32.51], [0.07, 3.73, 32.69], [2.36, 6.99, 32.54], [0.05, 1.38, 32.47], [-2.12, 2.69, 31.39], [4.52, 5.67, 31.45], [1.7, 2.54, 50.47], [-5.09, 5.75, 50.47], [-0.94, 5.75, 49.19], [-2.45, 8.97, 49.19], [0.54, 8.97, 49.39], [-3.93, 5.75, 49.39], [-0.6, 7.8, 49.39], [-2.8, 6.92, 49.39], [-0.59, 10.14, 49.39], [2.98, 4.58, 49.39], [-4.84, 5.76, 48.02], [1.45, 2.54, 48.02], [4.41, 5.76, 47.15], [-2.04, 8.97, 47.15], [1.88, 2.54, 45.94], [0.5, 12.19, 45.94], [3.38, 5.75, 45.92], [-1.0, 8.97, 45.92], [2.33, 4.55, 45.93], [0.05, 10.17, 45.93], [-3.44, 6.96, 45.92], [0.05, 7.77, 45.92], [-2.01, 8.97, 44.68], [4.39, 5.75, 44.68], [1.5, 2.54, 43.84], [0.88, 5.75, 43.84], [4.78, 5.76, 42.59], [-2.4, 8.97, 42.59], [0.5, 8.97, 42.59], [1.89, 5.76, 42.59], [-0.55, 7.76, 42.6], [-2.84, 6.96, 42.6], [-0.56, 10.18, 42.59], [2.94, 4.55, 42.59], [-4.89, 5.76, 41.35], [1.5, 2.54, 41.35], [4.39, 5.76, 40.51], [-2.0, 8.97, 40.51], [1.9, 2.54, 39.26], [0.48, 12.19, 39.26], [3.38, 5.76, 39.26], [-1.0, 8.97, 39.27], [2.33, 4.55, 39.27], [0.05, 10.18, 39.27], [-3.44, 6.96, 39.26], [0.05, 7.76, 39.26], [-2.01, 8.97, 38.02], [4.39, 5.75, 38.02], [1.5, 2.54, 37.18], [0.88, 5.75, 37.18], [4.76, 5.76, 35.95], [-2.39, 8.96, 35.94], [0.48, 8.97, 35.95], [1.86, 5.76, 35.9], [-0.58, 7.78, 35.98], [-2.83, 6.95, 35.96], [-0.57, 10.17, 35.9], [2.92, 4.55, 35.9], [-4.9, 5.77, 34.71], [1.53, 2.45, 34.75], [4.4, 5.88, 33.89], [-1.96, 8.81, 33.78], [1.89, 2.56, 32.76], [0.55, 5.73, 32.39], [-2.43, 5.75, 32.53], [-1.08, 8.97, 32.42], [2.39, 4.55, 32.96], [0.04, 10.13, 32.56], [-3.52, 6.95, 32.41], [0.04, 7.79, 32.22], [-2.29, 9.15, 31.35], [-1.37, 5.62, 31.32]], "relaxed_positions_A": [[2.32, 8.64, 7.13], [-3.22, 4.19, 7.34], [-1.73, 6.67, 7.48], [0.4, 8.63, 7.68], [0.04, 10.35, 8.8], [0.84, 6.99, 8.94], [-2.4, 5.42, 10.0], [1.26, 9.68, 10.23], [-0.53, 7.49, 10.41], [-4.85, 5.86, 11.46], [-0.01, 9.07, 11.59], [0.48, 10.7, 12.65], [0.26, 6.43, 12.84], [2.41, 8.59, 13.03], [1.9, 10.23, 14.07], [-0.98, 7.02, 14.24], [-4.33, 5.37, 15.28], [-0.7, 9.65, 15.47], [1.44, 7.49, 15.67], [-2.91, 5.84, 16.71], [1.9, 9.06, 16.88], [-3.36, 4.27, 17.92], [-1.66, 6.43, 18.11], [0.48, 8.59, 18.3], [-0.02, 10.23, 19.34], [0.94, 7.02, 19.51], [-2.4, 5.37, 20.55], [1.22, 9.65, 20.75], [-0.48, 7.49, 20.94], [-4.83, 5.84, 21.98], [-0.02, 9.06, 22.15], [0.48, 10.7, 23.19], [0.26, 6.43, 23.38], [2.41, 8.59, 23.57], [1.91, 10.24, 24.63], [-0.95, 6.99, 24.79], [-4.3, 5.41, 25.87], [-0.71, 9.65, 26.0], [1.48, 7.39, 26.27], [-2.81, 5.68, 27.31], [1.98, 8.92, 27.41], [-3.48, 4.18, 28.48], [-1.31, 5.64, 28.59], [0.65, 8.7, 28.91], [0.34, 10.68, 28.85], [-1.52, 8.64, 7.13], [-1.3, 10.62, 7.34], [0.2, 0.24, 7.48], [-3.45, 8.63, 7.68], [1.96, 3.92, 8.8], [-3.01, 6.99, 8.94], [-0.48, 11.85, 10.0], [-2.58, 9.68, 10.23], [-4.37, 7.49, 10.41], [2.84, 5.86, 11.46], [1.91, 2.64, 11.59], [2.41, 4.27, 12.65], [-3.59, 6.43, 12.84], [-1.44, 8.59, 13.03], [-1.94, 10.23, 14.07], [-4.83, 7.02, 14.24], [3.37, 5.37, 15.28], [1.22, 3.22, 15.47], [-2.4, 7.49, 15.67], [4.79, 5.84, 16.71], [-1.94, 9.06, 16.88], [-1.44, 10.7, 17.92], [-5.51, 6.43, 18.11], [-3.36, 8.59, 18.3], [1.9, 3.8, 19.34], [-2.91, 7.02, 19.51], [-0.48, 11.8, 20.55], [-2.62, 9.65, 20.75], [-4.33, 7.49, 20.94], [2.86, 5.84, 21.98], [1.9, 2.63, 22.15], [2.41, 4.27, 23.19], [-3.59, 6.43, 23.38], [-1.44, 8.59, 23.57], [-1.96, 10.23, 24.61], [-4.82, 7.02, 24.8], [3.26, 5.37, 25.78], [1.3, 3.17, 25.94], [-2.26, 7.35, 26.32], [4.61, 5.92, 27.22], [-1.92, 8.99, 27.41], [-1.66, 10.74, 28.42], [0.13, 12.64, 28.65], [-3.14, 8.39, 28.83], [2.14, 3.55, 29.86], [0.4, 2.21, 7.13], [0.62, 4.19, 7.34], [2.12, 6.67, 7.48], [-1.53, 2.2, 7.68], [-1.89, 3.92, 8.8], [4.68, 6.99, 8.94], [1.44, 5.42, 10.0], [-0.66, 3.25, 10.23], [3.32, 7.49, 10.41], [-1.0, 5.86, 11.46], [-1.94, 2.64, 11.59], [-1.44, 4.27, 12.65], [4.11, 6.43, 12.84], [0.48, 2.16, 13.03], [-0.02, 3.8, 14.07], [2.86, 7.02, 14.24], [-0.48, 5.37, 15.28], [-2.62, 3.22, 15.47], [-0.48, 1.06, 15.67], [0.94, 5.84, 16.71], [-0.02, 2.63, 16.88], [0.48, 4.27, 17.92], [2.18, 6.43, 18.11], [-1.44, 2.16, 18.3], [-1.94, 3.8, 19.34], [4.79, 7.02, 19.51], [1.44, 5.37, 20.55], [-0.7, 3.22, 20.75], [3.37, 7.49, 20.94], [-0.98, 5.84, 21.98], [-1.94, 2.63, 22.15], [-1.44, 4.27, 23.19], [4.11, 6.43, 23.38], [0.48, 2.16, 23.57], [-0.01, 3.8, 24.61], [2.83, 7.01, 24.75], [-0.48, 5.34, 25.77], [-2.59, 3.16, 25.98], [-0.5, 1.1, 26.2], [1.16, 5.75, 27.4], [0.08, 2.63, 27.39], [0.81, 4.11, 28.5], [1.39, 5.24, 30.7], [-1.31, 2.47, 28.79], [-1.47, 4.11, 29.88], [1.7, 8.98, 50.44], [0.67, 5.76, 50.44], [4.82, 5.76, 49.16], [3.31, 8.98, 49.16], [0.53, 2.54, 49.36], [1.84, 5.76, 49.36], [-0.6, 1.38, 49.36], [2.97, 6.93, 49.36], [-0.6, 3.71, 49.36], [-2.8, 4.59, 49.36], [0.92, 5.76, 47.99], [1.45, 8.97, 47.99], [-1.36, 5.76, 47.12], [-2.04, 2.54, 47.12], [1.87, 8.98, 45.91], [0.49, 5.76, 45.91], [-2.39, 5.76, 45.89], [-1.01, 2.55, 45.89], [-3.45, 4.56, 45.9], [0.04, 3.75, 45.9], [2.32, 6.96, 45.89], [0.05, 1.34, 45.89], [-2.01, 2.55, 44.65], [-1.39, 5.76, 44.65], [1.49, 8.98, 43.81], [-4.9, 5.76, 43.81], [-0.99, 5.76, 42.56], [3.36, 8.98, 42.57], [0.49, 2.55, 42.56], [-3.89, 5.76, 42.57], [-0.56, 1.34, 42.57], [2.93, 6.97, 42.57], [-0.56, 3.75, 42.56], [-2.84, 4.56, 42.56], [0.87, 5.76, 41.32], [1.5, 8.98, 41.32], [-1.39, 5.77, 40.48], [-2.01, 2.54, 40.48], [1.89, 8.98, 39.24], [0.48, 5.76, 39.24], [-2.4, 5.76, 39.23], [-1.01, 2.55, 39.24], [-3.45, 4.56, 39.24], [0.04, 3.75, 39.24], [2.32, 6.97, 39.23], [0.04, 1.34, 39.23], [-2.01, 2.55, 37.99], [-1.39, 5.76, 37.99], [1.49, 8.98, 37.15], [-4.9, 5.76, 37.15], [-1.0, 5.77, 35.85], [3.36, 8.97, 35.92], [0.47, 2.54, 35.94], [-3.88, 5.76, 35.92], [-0.58, 1.35, 35.94], [2.92, 6.96, 35.92], [-0.57, 3.74, 35.87], [-2.85, 4.54, 35.88], [0.81, 5.83, 34.65], [1.47, 8.95, 34.66], [-1.49, 5.83, 33.78], [-2.04, 2.53, 33.82], [1.85, 8.98, 32.65], [0.39, 12.22, 32.64], [3.4, 5.77, 32.57], [-1.04, 2.58, 32.56], [-3.56, 4.59, 32.49], [0.06, 3.75, 32.69], [2.34, 7.0, 32.53], [0.05, 1.4, 32.46], [-2.11, 2.72, 31.36], [4.52, 5.69, 31.43], [1.7, 2.55, 50.44], [-5.1, 5.76, 50.44], [-0.95, 5.76, 49.16], [-2.46, 8.98, 49.16], [0.53, 8.97, 49.36], [-3.93, 5.76, 49.36], [-0.6, 7.81, 49.36], [-2.8, 6.93, 49.36], [-0.6, 10.14, 49.36], [2.97, 4.59, 49.36], [-4.85, 5.76, 47.99], [1.45, 2.54, 47.99], [4.41, 5.76, 47.12], [-2.04, 8.97, 47.12], [1.87, 2.55, 45.91], [0.49, 12.19, 45.91], [3.38, 5.76, 45.89], [-1.01, 8.98, 45.89], [2.32, 4.56, 45.9], [0.04, 10.18, 45.9], [-3.45, 6.96, 45.89], [0.05, 7.77, 45.89], [-2.01, 8.98, 44.65], [4.38, 5.76, 44.65], [1.49, 2.55, 43.81], [0.87, 5.76, 43.81], [4.78, 5.76, 42.56], [-2.41, 8.98, 42.57], [0.49, 8.98, 42.56], [1.88, 5.76, 42.57], [-0.56, 7.77, 42.57], [-2.84, 6.97, 42.57], [-0.56, 10.18, 42.56], [2.93, 4.56, 42.56], [-4.9, 5.76, 41.32], [1.5, 2.54, 41.32], [4.38, 5.77, 40.48], [-2.01, 8.97, 40.48], [1.89, 2.55, 39.24], [0.48, 12.19, 39.24], [3.37, 5.76, 39.23], [-1.01, 8.98, 39.24], [2.32, 4.56, 39.24], [0.04, 10.18, 39.24], [-3.45, 6.97, 39.23], [0.04, 7.77, 39.23], [-2.01, 8.98, 37.99], [4.38, 5.76, 37.99], [1.49, 2.55, 37.15], [0.87, 5.76, 37.15], [4.75, 5.77, 35.92], [-2.39, 8.97, 35.91], [0.47, 8.97, 35.92], [1.85, 5.76, 35.87], [-0.58, 7.78, 35.95], [-2.83, 6.96, 35.94], [-0.57, 10.18, 35.87], [2.92, 4.55, 35.87], [-4.91, 5.79, 34.68], [1.53, 2.46, 34.72], [4.4, 5.89, 33.86], [-1.97, 8.83, 33.76], [1.87, 2.58, 32.74], [0.54, 5.75, 32.38], [-2.44, 5.77, 32.5], [-1.09, 8.98, 32.39], [2.38, 4.57, 32.93], [0.03, 10.14, 32.53], [-3.52, 6.97, 32.37], [0.03, 7.81, 32.2], [-2.31, 9.18, 31.33], [-1.37, 5.62, 31.29]], "largest_force_eV_per_A": 0.05}, "notes_on_the_results": {"warnings": ["The slab of Au₂O₃ carries a field, by which its levels are put 0.20 eV higher at the interface than in its middle. The values are less sure for that.", "Alone, the slab of Au₂O₃ has states deep in its gap, as a face that isn't fully reconstructed does. Its bare levels, the dipole and the work may therefore be far from a real surface's, and so may the line-up where the crystals hardly bond.", "In the slab of HfSiO₄, the elements' potentials have shifted from the bulk's by amounts that differ by 0.31 eV, and their mean places its edges.", "The joined cell has next to no gap in r²SCAN, so the offsets depend on how the states there are filled.", "The joined cell has rearranged, moving an atom of O in Au₂O₃ by 2.5 Å, and another search could end elsewhere."]}, "run_times": ["structure search with the learned potential PET-MAD and D3 (279 atoms): 944 s on 16 vCPUs (AMD EPYC).", "r²SCAN+rVV10 potentials and edges of a bulk crystal in our DFT code, 2 runs (10 to 12 atoms): 7 to 10 s each on 16 vCPUs (AMD EPYC).", "HSE06 band edges of a bulk crystal in our DFT code, 2 runs (10 to 12 atoms): 13 to 29 s each on 16 vCPUs (AMD EPYC, Intel Xeon).", "r²SCAN+rVV10 relaxation of a slab in our DFT code, 3 runs (135 to 279 atoms): 92 to 974 s each on 16 vCPUs (AMD EPYC, Intel Xeon).", "r²SCAN+rVV10 single point of a slab in our DFT code (279 atoms): 693 s on 60 vCPUs (Intel Xeon).", "r²SCAN+rVV10 single point of a slab in our DFT code, 2 runs (135 to 144 atoms): 124 to 162 s each on 16 vCPUs (AMD EPYC, Intel Xeon)."]}